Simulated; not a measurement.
{"series": "Adsorption of H2O on bare silicides and aluminides, beyond DFT", "what_changes": "the compound", "about": "These values are gathered from the members' own records, and the series may have further members that aren't given here. A pair of members is compared in the methods that have both. The methods disagree on it if two put it in opposite orders, each by more than any stated margin, and it's otherwise too close to tell if one is within that margin. Signs are counted likewise. A percentage is null where the mean size is within the margin. Agreement between methods doesn't show that they're right.", "quantities": [{"quantity": "adsorption energy, in eV", "methods_and_checks": ["Plane-wave PAW DFT, with one adsorbate in a periodic slab's cell. A learned potential proposed the poses, r²SCAN+rVV10 relaxed the best, and the other functionals took its lowest structure, which they relaxed again on metals and left as it was elsewhere, so another form may be lower in them. Each value is for the lowest structure found in which the adsorbate stays whole, counted from the clean slab and the free adsorbate, and is negative for binding. A member that reacted in every start, or in effect in its lowest structure, is missing. Reactions weren't searched for and no barrier was calculated, so a member with no remark on a lower product may be only metastable too. Members can also differ in their cell, as each one's coverage shows, and unlike surfaces in their slab's thickness and in how fully they're ended. The methods beyond DFT are single points on r²SCAN+rVV10's structures. The RPA takes the whole slab and PBEsol's orbitals, and rSE adds renormalised single excitations. A CCSD(T)-corrected value is RPA+rSE's on the slab, or failing that r²SCAN+rVV10's, plus CCSD(T)'s difference from it on a capped cluster."], "members": [{"member": "bare C54-TiSi₂(001)", "note": "0.6 per nm²; O bonded to the surface's Ti at 2.20 Å; counted from a metastable form of the clean slab; in r²SCAN+rVV10 its class is unchecked against measurements; in RPA its class is unchecked against measurements", "RPA": -0.82, "r²SCAN+rVV10": -1.03, "rev-vdW-DF2": -0.93, "optB88-vdW": -0.97, "RPBE": -0.56}, {"member": "bare NiSi(010), in the setting Pnma, whose b is the shortest axis", "note": "0.9 per nm²; O bonded to the surface's Si at 1.90 Å; counted from a metastable form of the clean slab; in r²SCAN+rVV10 its class is unchecked against measurements; in RPA its class is unchecked against measurements", "RPA": -0.51, "r²SCAN+rVV10": -0.81, "rev-vdW-DF2": -0.61, "vdW-DF2": -0.28, "RPBE": -0.27}], "agreement": {"margin": 0.05, "all methods": {"on_each_member's_sign": {"agree": 2, "disagree": 0}, "on_each_pair's_order": {"agree": 1, "disagree": 0}}, "r²SCAN+rVV10 against RPA": {"on_each_member's_sign": {"agree": 2, "disagree": 0}, "on_each_pair's_order": {"agree": 1, "disagree": 0}, "mean_difference": -0.255, "mean_absolute_difference_as_percent_of_the_mean_size": 38.3, "mean_absolute_difference_in_changes_between_members_as_percent_of_their_mean_size": 29.0}, "rev-vdW-DF2 against RPA": {"on_each_member's_sign": {"agree": 2, "disagree": 0}, "on_each_pair's_order": {"agree": 1, "disagree": 0}, "mean_difference": -0.105, "mean_absolute_difference_as_percent_of_the_mean_size": 15.8, "mean_absolute_difference_in_changes_between_members_as_percent_of_their_mean_size": 3.2}, "RPBE against RPA": {"on_each_member's_sign": {"agree": 2, "disagree": 0}, "on_each_pair's_order": {"agree": 1, "disagree": 0}, "mean_difference": 0.25, "mean_absolute_difference_as_percent_of_the_mean_size": 37.6, "mean_absolute_difference_in_changes_between_members_as_percent_of_their_mean_size": 6.5}}}]}